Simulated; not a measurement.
{"film": "amorphous In–Ga oxide (In:Ga = 2:1)", "defect": "two H in an oxygen vacancy", "series": "Pairs of H in oxygen vacancies in amorphous In–Ga oxide (In:Ga = 2:1), from site to site", "method": "Plane-wave PAW DFT in our DFT code, at the one k-point (¼, ¼, ¼) and at the film's own fixed lattice. r²SCAN found the structures, with the middle of a smooth cutoff at 330 eV in the searches and then at 540 eV. HSE06, DD-PBE0 and HISS are single points at those structures, at 510 eV. DD-PBE0 has 1/ε∞ = 0.259 of exact exchange, by the film's calculated ε∞, and HISS is a double range-separated hybrid. An even number of electrons was relaxed without spin, and then tested for a lower magnetic state in r²SCAN, but in the hybrids only at saddles with a narrow gap. \"HSE06, relaxed\" is no single point, but has each structure converged again in HSE06. At each charge DFT relaxed starting structures about the site, and for a full shell that stayed there a learned potential proposed more. The lowest form at the site was taken, which needn't be the lowest in the cell. Where hops were searched, it then settled, step by step, into any lower minimum that it reaches with its electrons kept, either over less than 0.2 eV or, if that minimum is no hop away, by a way no higher than its lowest hop. Values are for the settled form unless they say otherwise. At charge 0 only forms with both H on metals were searched, and others may lie lower. At +2, which was searched less widely, the pair is H₂, or one H on metal with a hydroxyl near it. A hop moves an O or H by over 1.5 Å to another site, or changes what an H is bonded to. It keeps any trapped electrons at every minimum and saddle on its way, and in r²SCAN has a barrier back of at least 0.15 eV. Its barrier is r²SCAN's highest saddle over the start, with no zero-point energy or correction for images. Where it has several, those within 0.1 eV of that one were tested too, and some lower ones, as where its prefactor is large. Its rate adds the waiting time over any of them that lengthens the wait by a quarter or more in some method. An untested one may still be the slowest. A rate is along that one way, and counts no time in any minimum but the start. A hop's end may fall further. A single hop may be undone, so these aren't the activation energies of diffusion. Climbing-image nudged elastic bands (NEBs) ran towards the likeliest neighbouring minima. A saddle was sought at each hump, and any that converged was relaxed down both sides, until saddles, or NEBs with no hump, joined the two ends, or a few rounds had run. The lowest hops found are given, with each sort of end in turn. Rates are from harmonic transition-state theory with quantum modes and no thermal expansion, times Skodje and Truhlar's tunnelling factor for a parabolic barrier. A prefactor is one saddle's rate divided by exp(−barrier/kT), so it includes the zero-point energy, which the barrier leaves out. Every method's rate has r²SCAN's prefactor, in which any other mode within 15 cm⁻¹ of zero counts as 15. The modes are the whole cell's, at the lower cutoff. Structures and charges are r²SCAN's. In, Ga and Zn count as bonded to O within 2.65, 2.35 and 2.5 Å, and to H within 2.45, 2.2 and 2.25. A bond to O is broken or made if it passes that by 0.15 Å on both sides. Coordinates are in Å from the O, the vacant site, the H or the middle of two H.", "film's_making": "The film is modelled by 8 cubic, periodic and stoichiometric cells of 180 atoms, with no surface and no hydrogen of their own. A learned potential cooled each from a melt, at 10 K/ps from 1,900 to 700 K, at no pressure. r²SCAN relaxed the cells to zero pressure, though a cube keeps a shear stress of about 1 GPa, and aged them: it put a vacancy (neutral, and +2) or a proton at each O, or a hydride beside each metal atom, relaxed, undid that and relaxed again, and kept any form that was over 0.04 eV lower with no O–O or metal–metal bond. A wider search can still find lower ones. A sputtered or ALD film isn't made so, and its structure may differ.", "known_errors": "At 34 sites r²SCAN's search was repeated with twice the effort and another seed. Of their 50 lowest barriers, 37 stayed within 0.05 eV. The rest moved by a median of 24%, and three several-fold, mostly as the defect began in another form. At the full cutoff and with opposite finite differences, 12 hops' r²SCAN prefactors moved by 0.08 of a decade (root mean square; 20%), but the harmonic approximation itself wasn't tested. Converged again in cells eight times as large, in r²SCAN at the lower cutoff, 61 barriers moved by 0.10 eV (root mean square; 12% of their mean), and most where the defect rearranges the film widely. Nine more had saddles whose filled level lay over r²SCAN's conduction edge or within 0.3 eV of it, and at least four of those ionised. Even with their electrons kept at the defect, the nine fell by 25% on average (17% in HSE06 at those structures), and two by over 75%. At the same structures, 31 r²SCAN barriers differed in VASP by 0.05 eV (root mean square; 6%). Against the RPA at the same structures, 36 barriers of defects with H were on average 12% lower in r²SCAN, and 7 to 8% in HSE06 and DD-PBE0, while HISS's scattered by 12%. For 24 of bare vacancies, the root mean square difference was 5% in HSE06 and DD-PBE0, 10% in r²SCAN and 14% in HISS.", "lab_check": "We found no measured barrier or rate that is known to be this defect's, so these values are unchecked. Models of films' anneals and transistors' drift that were built on like calculations have missed their tests against measurements.", "cell": {"atoms": "In48 Ga24 O108", "side_Å": 13.2, "film's_density_g/cm³": 6.44}, "site": "cell 5, site 160 (InGa2), an O that was chosen at random, apart from its cell's others", "charges": [{"charge": "0", "start": {"vacant_O_site_in_the_perfect_film": {"its_metals_(and_how_many_O_each_has)": "Ga at 1.85 Å (5 O), Ga at 1.87 Å (5 O), In at 2.30 Å (6 O)", "Bader_charge_e": -1.31, "electron's_potential_energy_over_the_mean_at_O_eV": 0.1}, "hydrogen_is": "two H on metals", "hydrogen": [{"nearest_O_Å": 2.586, "its_metals": "Ga at 1.54 Å (4 O)", "other_H_Å": 2.259, "Bader_charge_e": -0.41}, {"nearest_O_Å": 2.546, "its_metals": "Ga at 1.67 Å (4 O), In at 2.06 Å (5 O)", "other_H_Å": 2.259, "Bader_charge_e": -0.47}]}, "search": "31 relaxations at neighbouring places, 17 NEBs and 22 saddles", "ionising": "It can give electrons to the conduction band, as it becomes one H on metal and a hydroxyl. In r²SCAN the lowest such way found has its top 0.79 eV over the start. That is only an upper bound, and has no rate, since the band lies well over its true edge at this k-point. That way is lower than any hop that was found at this charge, so in r²SCAN it would probably ionise first.", "hops": [{"hop": "from two H on metals to H₂", "saddles_on_the_way": 1, "H_moves_Å": [3.71, 1.89], "film's_change": {"furthest_move": "O by 0.61 Å", "move_over_0.5_Å": "3 O and 1 In", "bonds_broken": "2 In–O", "bonds_made": "4 In–O"}, "saddle": {"its_unstable_mode_moves_most": "H", "hydrogen": [{"nearest_O_Å": 2.472, "its_metals": "Ga at 1.91 Å (4 O), Ga at 2.17 Å (4 O), In at 2.40 Å (5 O)", "other_H_Å": 0.961, "Bader_charge_e": -0.13}, {"nearest_O_Å": 2.444, "its_metals": "In at 1.85 Å (5 O)", "other_H_Å": 0.961, "Bader_charge_e": -0.25}], "atoms_within_3.5_Å_of_the_moving_H_xyz": "H 0.00 0.00 0.00; H 0.02 0.82 -0.50; Ga -1.66 -0.14 0.94; Ga 0.80 -2.00 0.27; In 0.90 0.69 -2.12; O 2.11 -0.89 -0.93; O -2.40 1.10 -0.33; O -1.40 1.49 1.93; O -0.66 -0.62 -2.88; O 2.23 2.03 -0.77; O -2.83 -1.54 -0.27; O -0.06 -3.06 -1.06; In 3.23 0.47 0.36; O -2.23 -1.21 2.35; In -1.78 -2.22 -1.97", "imaginary_wavenumber_cm⁻¹": 593}, "end": {"hydrogen_is": "H₂", "hydrogen": [{"nearest_O_Å": 1.878, "its_metals": "In at 2.31 Å (5 O)", "other_H_Å": 0.763, "Bader_charge_e": 0.05}, {"nearest_O_Å": 2.116, "its_metals": "In at 2.19 Å (5 O)", "other_H_Å": 0.763, "Bader_charge_e": -0.07}], "trapped_electrons": {"of_the_highest_filled_level": "Ga with 4 O has 23% (and gains 0.63 e), Ga with 3 O has 22% (and gains 0.60 e)", "closest_of_those_metals": "Ga–Ga at 2.82 Å, against 3.39 in the perfect film"}}, "end_over_the_start_eV": {"r²SCAN": 0.85, "HSE06": 0.96, "DD-PBE0": 0.99, "HISS": 1.31, "HSE06, relaxed": 0.95}, "barrier_eV": {"r²SCAN": 1.55, "HSE06": 1.73, "DD-PBE0": 1.77, "HISS": 2.14, "HSE06, relaxed": 1.73}, "barrier's_range_across_methods": {"eV": 0.59, "percent_of_their_mean": 33}, "zero-point_change_eV": -0.1, "rates": {"100 °C": {"prefactor_THz": 260.0, "log10_of_the_rate_per_second": {"HSE06": -8.9, "DD-PBE0": -9.5, "HISS": -14.6, "HSE06, relaxed": -8.9}, "range_in_decades": 5.6, "H's_rate_over_D's": 1.8}, "250 °C": {"prefactor_THz": 140.0, "log10_of_the_rate_per_second": {"HSE06": -2.5, "DD-PBE0": -2.9, "HISS": -6.5, "HSE06, relaxed": -2.5}, "range_in_decades": 4.0, "H's_rate_over_D's": 1.6}, "400 °C": {"prefactor_THz": 110.0, "log10_of_the_rate_per_second": {"HSE06": 1.1, "DD-PBE0": 0.8, "HISS": -2.0, "HSE06, relaxed": 1.1}, "range_in_decades": 3.1, "H's_rate_over_D's": 1.5}}, "notes": ["At the saddle, in r²SCAN, the highest filled level lies over the conduction edge or within 0.3 eV of it, so in a larger cell the band may take its electrons."]}, {"hop": "from two H on metals to H₂", "saddles_on_the_way": 1, "H_moves_Å": [0.74, 2.24], "film's_change": {"furthest_move": "O by 0.72 Å", "move_over_0.5_Å": "3 O and 1 Ga", "bonds_broken": "1 In–O and 2 Ga–O", "bonds_made": "4 In–O and 1 Ga–O"}, "saddle": {"its_unstable_mode_moves_most": "H", "hydrogen": [{"nearest_O_Å": 2.371, "its_metals": "Ga at 1.73 Å (4 O)", "other_H_Å": 0.917, "Bader_charge_e": -0.23}, {"nearest_O_Å": 2.531, "its_metals": "Ga at 1.88 Å (3 O), Ga at 2.02 Å (4 O)", "other_H_Å": 0.917, "Bader_charge_e": -0.01}], "atoms_within_3.5_Å_of_the_moving_H_xyz": "H 0.00 0.00 0.00; H 0.61 -0.47 0.51; Ga -1.69 0.81 -0.10; Ga 0.82 -1.71 -0.68; O 1.80 -0.40 -1.73; O -2.17 -0.31 1.45; O -0.36 -2.74 0.67; In 0.37 1.20 -2.60; O -1.59 2.36 1.03; In 2.90 0.96 -0.41; O 2.71 -0.03 1.51; O -0.28 -2.44 -1.92; O 1.60 2.47 -1.29; In -1.24 -2.03 2.42; O 0.71 1.96 2.74; O 0.32 -0.80 3.37", "imaginary_wavenumber_cm⁻¹": 622}, "end": {"hydrogen_is": "H₂", "hydrogen": [{"nearest_O_Å": 1.886, "its_metals": "Ga at 2.19 Å (4 O)", "other_H_Å": 0.765, "Bader_charge_e": 0.06}, {"nearest_O_Å": 2.496, "its_metals": "Ga at 2.08 Å (4 O)", "other_H_Å": 0.765, "Bader_charge_e": -0.11}], "trapped_electrons": {"of_the_highest_filled_level": "Ga with 3 O has 23% (and gains 0.76 e), In with 5 O has 12% (and gains 0.34 e)", "closest_of_those_metals": "Ga–In at 3.09 Å, against 3.65 in the perfect film"}}, "end_over_the_start_eV": {"r²SCAN": 1.4, "HSE06": 1.5, "DD-PBE0": 1.54, "HISS": 1.87, "HSE06, relaxed": 1.46}, "barrier_eV": {"r²SCAN": 1.69, "HSE06": 1.82, "DD-PBE0": 1.86, "HISS": 2.15, "HSE06, relaxed": 1.79}, "barrier's_range_across_methods": {"eV": 0.46, "percent_of_their_mean": 25}, "zero-point_change_eV": -0.07, "rates": {"100 °C": {"prefactor_THz": 680.0, "log10_of_the_rate_per_second": {"HSE06": -9.8, "DD-PBE0": -10.3, "HISS": -14.2, "HSE06, relaxed": -9.4}, "range_in_decades": 4.8, "H's_rate_over_D's": 1.6}, "250 °C": {"prefactor_THz": 460.0, "log10_of_the_rate_per_second": {"HSE06": -2.9, "DD-PBE0": -3.2, "HISS": -6.0, "HSE06, relaxed": -2.6}, "range_in_decades": 3.4, "H's_rate_over_D's": 1.5}, "400 °C": {"prefactor_THz": 390.0, "log10_of_the_rate_per_second": {"HSE06": 1.0, "DD-PBE0": 0.7, "HISS": -1.5, "HSE06, relaxed": 1.2}, "range_in_decades": 2.7, "H's_rate_over_D's": 1.4}}, "notes": ["At the saddle, in r²SCAN, the highest filled level lies over the conduction edge or within 0.3 eV of it, so in a larger cell the band may take its electrons.", "At the end, in r²SCAN, the highest filled level lies over the conduction edge or within 0.3 eV of it, so in a larger cell the band may take its electrons."]}]}], "note_on_the_runs": "A run of rough relaxations has up to four, with the time of all and the steps of the longest.", "run_times": ["rough r²SCAN relaxations of a search, in our DFT code, 8 runs (181 atoms): 262 to 897 s each on 8 vCPUs (AMD EPYC).", "rough r²SCAN bands, with their saddles and descents, in our DFT code, 17 runs (181 atoms): 116 to 2,871 s each on 8 vCPUs (AMD EPYC).", "r²SCAN saddle search and single point, in our DFT code, 3 runs (181 atoms): 219 to 327 s each on 8 vCPUs (AMD EPYC).", "single points in HSE06, DD-PBE0, HISS, with the search for lower states, in our DFT code, 4 runs (181 atoms): 39 to 117 s each on one H200.", "HSE06 saddle search and single point, in our DFT code, 2 runs (181 atoms): 30 to 34 s each on one H200.", "r²SCAN relaxation and single point, in our DFT code, 2 runs (181 atoms): 200 to 213 s each on 8 vCPUs (AMD EPYC).", "HSE06 relaxation and single point, in our DFT code, 2 runs (181 atoms): 22 to 24 s each on one H200.", "the whole cell's rough r²SCAN force constants, by finite differences, in our DFT code, 3 runs (181 atoms): 195 to 293 s each on one H200."]}